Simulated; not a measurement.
{"formula": "Zr3Ti3Ga2Si", "space_group": "P-62m", "property": "plasma frequency and Fermi velocity", "method": {"name": "r²SCAN", "program": "The DFT code and BoltzTraP2 26.3.1", "known_error": "In our tests on 28 metals, its plasma frequencies missed the measured ones by 13% in the median and were mostly too high, most of all in the magnets Fe and FeSn, at 1.7 and 2.6 times the measured."}, "notes": ["BoltzTraP2 interpolated the bands from 712 irreducible k-points. The sums over the Fermi surface are at 300 K, without spin–orbit coupling, averaged over magnetic domains. The plasma frequency is Drude's, unscreened. All electrons are taken to have one mean free path λ, which isn't calculated. Correlations that make electrons heavier are left out.", "These are the figures of the magnetic order that is given, and can change much with that order."], "caution": "The crystal's structure or ground state is in some doubt; see the notes after the results.", "values": {"plasma_frequency_eV": 1.94, "rms_fermi_velocity_1e5_m_per_s": 1.79, "resistivity_times_mean_free_path_1e-16_ohm_m2": 24.9, "lowest_plasma_frequency_eV": 1.71, "highest_plasma_frequency_eV": 2.33, "resistivity_times_mean_free_path_along_best_axis_1e-16_ohm_m2": 19.2, "resistivity_times_mean_free_path_along_worst_axis_1e-16_ohm_m2": 29.2}, "structure": {"cell": {"a": 7.161, "c": 3.7}, "sites": [["Zr", "3f", 0.3989, 0, 0], ["Ti", "3g", 0.7514, 0, 0.5], ["Ga", "2d", "1/3", "2/3", 0.5], ["Si", "1a", 0, 0, 0]], "relaxed_in": "r²SCAN", "starting_structure": "a guess, made by putting other elements into another crystal's structure, and relaxing or resizing it with learned potentials"}, "ground_state": {"method": "r²SCAN", "program": "dft", "energy_above_hull_meV_per_atom": 0, "magnetic_order": "antiferromagnetic"}, "notes_on_the_results": {"notes": ["The plasma frequency is 1.71 eV in the ab plane and 2.33 along c, with a root mean square of 1.94. On their own k-mesh, these sums have 0.82 states per eV and atom at the Fermi level.", "The resistivity times λ is 29.2 × 10⁻¹⁶ Ω m² in the ab plane and 19.2 along c, with a harmonic mean of 24.9.", "The remaining notes are on the crystal's structure and ground state.", "Only some starts reach its moments, and DFT often gives such a metal moments that the real one lacks, so this one's may not be real."]}, "run_times": {"this_property": ["r²SCAN single point with band energies, 8 runs (18 atoms, 384 k-points, spin-polarised): from 78 s (bands at 48 k-points) to 3.2 min (bands at 320 k-points) on 16 vCPUs (AMD EPYC), summing to 20 min.", "BoltzTraP2, band interpolation and Boltzmann transport, 4 runs (18 atoms, 22 bands): from 6 s (48 irreducible k-points) to 10 s (712 irreducible k-points) on 4 vCPUs (AMD EPYC), summing to 29 s.", "Together these used 5.3 vCPU-hours."]}}